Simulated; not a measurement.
{"film": "amorphous In–Zn oxide (In:Zn = 1:2)", "defect": "one H in an oxygen vacancy", "series": "Single H atoms in oxygen vacancies in amorphous In–Zn oxide (In:Zn = 1:2), from site to site", "method": "Plane-wave PAW DFT in our DFT code, at the one k-point (¼, ¼, ¼) and at the film's own fixed lattice. r²SCAN found the structures, with the middle of a smooth cutoff at 330 eV in the searches and then at 540 eV. HSE06, DD-PBE0 and HISS are single points at those structures, at 510 eV. DD-PBE0 has 1/ε∞ = 0.249 of exact exchange, by the film's calculated ε∞, and HISS is a double range-separated hybrid. An even number of electrons was relaxed without spin, and then tested for a lower magnetic state in r²SCAN, but in the hybrids only at saddles with a narrow gap. \"HSE06, relaxed\" is no single point, but has each structure converged again in HSE06. At each charge DFT relaxed starting structures about the site, and for a full shell that stayed there a learned potential proposed more. The lowest form at the site was taken, which needn't be the lowest in the cell. Where hops were searched, it then settled, step by step, into any lower minimum that it reaches with its electrons kept, either over less than 0.2 eV or, if that minimum is no hop away, by a way no higher than its lowest hop. Values are for the settled form unless they say otherwise. Only forms with the H on metal were searched, and a hydroxyl beside trapped electrons may lie lower. Further electrons count as the defect's if a metal within 4.2 Å of the H has a good share of them, so their trap may be a new bond beside it. Some starts at −1 moved metals or an O by 1 to 3 Å to make room for one, and how fast such a form arises is unknown. The learned potential followed up only the first round of those starts, and only where that gave a new or lower form. A hop moves an O or H by over 1.5 Å to another site, or changes what an H is bonded to. It keeps any trapped electrons at every minimum and saddle on its way, and in r²SCAN has a barrier back of at least 0.15 eV. Its barrier is r²SCAN's highest saddle over the start, with no zero-point energy or correction for images. Where it has several, those within 0.1 eV of that one were tested too, and some lower ones, as where its prefactor is large. Its rate adds the waiting time over any of them that lengthens the wait by a quarter or more in some method. An untested one may still be the slowest. A rate is along that one way, and counts no time in any minimum but the start. A hop's end may fall further. A single hop may be undone, so these aren't the activation energies of diffusion. Climbing-image nudged elastic bands (NEBs) ran towards the likeliest neighbouring minima. A saddle was sought at each hump, and any that converged was relaxed down both sides, until saddles, or NEBs with no hump, joined the two ends, or a few rounds had run. The lowest hops found are given, with each sort of end in turn. Rates are from harmonic transition-state theory with quantum modes and no thermal expansion, times Skodje and Truhlar's tunnelling factor for a parabolic barrier. A prefactor is one saddle's rate divided by exp(−barrier/kT), so it includes the zero-point energy, which the barrier leaves out. Every method's rate has r²SCAN's prefactor, in which any other mode within 15 cm⁻¹ of zero counts as 15. The modes are the whole cell's, at the lower cutoff. Structures and charges are r²SCAN's. In, Ga and Zn count as bonded to O within 2.65, 2.35 and 2.5 Å, and to H within 2.45, 2.2 and 2.25. A bond to O is broken or made if it passes that by 0.15 Å on both sides. Coordinates are in Å from the O, the vacant site, the H or the middle of two H.", "film's_making": "The film is modelled by 7 cubic, periodic and stoichiometric cells of 156 atoms, with no surface and no hydrogen of their own. A learned potential cooled each from a melt, at 10 K/ps from 1,900 to 700 K, at no pressure. 1 more of this film's cells was dropped for beginning to crystallise. r²SCAN relaxed the cells to zero pressure, though a cube keeps a shear stress of about 1 GPa, and aged them: it put a vacancy (neutral, and +2) or a proton at each O, or a hydride beside each metal atom, relaxed, undid that and relaxed again, and kept any form that was over 0.04 eV lower with no O–O or metal–metal bond. A wider search can still find lower ones. A sputtered or ALD film isn't made so, and its structure may differ.", "known_errors": "At 34 sites r²SCAN's search was repeated with twice the effort and another seed. Of their 50 lowest barriers, 37 stayed within 0.05 eV. The rest moved by a median of 24%, and three several-fold, mostly as the defect began in another form. At the full cutoff and with opposite finite differences, 12 hops' r²SCAN prefactors moved by 0.08 of a decade (root mean square; 20%), but the harmonic approximation itself wasn't tested. Converged again in cells eight times as large, in r²SCAN at the lower cutoff, 61 barriers moved by 0.10 eV (root mean square; 12% of their mean), and most where the defect rearranges the film widely. Nine more had saddles whose filled level lay over r²SCAN's conduction edge or within 0.3 eV of it, and at least four of those ionised. Even with their electrons kept at the defect, the nine fell by 25% on average (17% in HSE06 at those structures), and two by over 75%. At the same structures, 31 r²SCAN barriers differed in VASP by 0.05 eV (root mean square; 6%). Against the RPA at the same structures, 36 barriers of defects with H were on average 12% lower in r²SCAN, and 7 to 8% in HSE06 and DD-PBE0, while HISS's scattered by 12%. For 24 of bare vacancies, the root mean square difference was 5% in HSE06 and DD-PBE0, 10% in r²SCAN and 14% in HISS.", "lab_check": "We found no measured barrier or rate that is known to be this defect's, so these values are unchecked. Models of films' anneals and transistors' drift that were built on like calculations have missed their tests against measurements.", "cell": {"atoms": "In24 Zn48 O84", "side_Å": 12.44, "film's_density_g/cm³": 6.17}, "site": "cell 3, site 136 (In2Zn2), an O that was chosen at random, apart from its cell's others", "charges": [{"charge": "+1", "start": {"vacant_O_site_in_the_perfect_film": {"its_metals_(and_how_many_O_each_has)": "Zn at 1.99 Å (4 O), Zn at 2.08 Å (4 O), In at 2.14 Å (5 O), In at 2.16 Å (6 O)", "Bader_charge_e": -1.29, "electron's_potential_energy_over_the_mean_at_O_eV": -0.02}, "hydrogen_is": "H on metal", "hydrogen": [{"nearest_O_Å": 2.563, "its_metals": "Zn at 1.74 Å (3 O), In at 1.95 Å (4 O)", "Bader_charge_e": -0.48}]}, "search": "36 relaxations at neighbouring places, 23 NEBs and 29 saddles", "ionising": "It can give electrons to the conduction band, as it becomes a hydroxyl. In r²SCAN the lowest such way found has its top 1.68 eV over the start. That is only an upper bound, and has no rate, since the band lies well over its true edge at this k-point.", "hops": [{"hop": "from H on metal to a hydroxyl", "saddles_on_the_way": 1, "H_moves_Å": [2.12], "film's_change": {"furthest_move": "In by 0.79 Å", "move_over_0.5_Å": "1 In", "bonds_broken": "1 In–O and 1 Zn–O", "bonds_made": "1 In–O and 1 Zn–O"}, "saddle": {"its_unstable_mode_moves_most": "H", "hydrogen": [{"nearest_O_Å": 1.503, "its_metals": "In at 1.92 Å (4 O), Zn at 2.18 Å (3 O)", "Bader_charge_e": -0.08}], "atoms_within_3.5_Å_of_the_moving_H_xyz": "H 0.00 0.00 0.00; O -1.02 -1.10 -0.13; In 1.81 -0.55 0.36; Zn 0.67 1.55 -1.38; Zn -2.52 0.11 -0.35; O 0.38 0.09 -2.71; In -0.30 -1.88 -2.09; O 1.68 -1.92 -1.25; O -2.60 1.06 1.36; Zn -1.66 2.59 0.67; O -0.88 2.81 -1.16; Zn -1.81 -2.42 1.13; O 2.55 0.50 2.05", "imaginary_wavenumber_cm⁻¹": 1254}, "end": {"hydrogen_is": "a hydroxyl", "hydrogen": [{"nearest_O_Å": 0.975, "next_O_Å": 2.81, "between_those_O_Å": 2.98, "nearest_O's_metals": "Zn at 2.00 Å (4 O), Zn at 2.03 Å (4 O), In at 2.37 Å (6 O)", "Bader_charge_e": 0.51}], "trapped_electrons": {"of_the_highest_filled_level": "In with 4 O has 18% (and gains 0.74 e), Zn with 3 O has 13% (and gains 0.27 e)", "closest_of_those_metals": "In–Zn at 2.82 Å, against 3.38 in the perfect film"}}, "end_over_the_start_eV": {"r²SCAN": 0.3, "HSE06": 0.18, "DD-PBE0": 0.19, "HISS": 0.25, "HSE06, relaxed": 0.17}, "barrier_eV": {"r²SCAN": 1.35, "HSE06": 1.35, "DD-PBE0": 1.35, "HISS": 1.48, "HSE06, relaxed": 1.34}, "barrier's_range_across_methods": {"eV": 0.14, "percent_of_their_mean": 10}, "zero-point_change_eV": -0.05, "rates": {"100 °C": {"prefactor_THz": 520.0, "log10_of_the_rate_per_second": {"r²SCAN": -3.5, "HSE06": -3.5, "DD-PBE0": -3.6, "HISS": -5.3, "HSE06, relaxed": -3.4}, "range_in_decades": 1.9, "H's_rate_over_D's": 3.6}, "250 °C": {"prefactor_THz": 210.0, "log10_of_the_rate_per_second": {"r²SCAN": 1.3, "HSE06": 1.4, "DD-PBE0": 1.3, "HISS": 0.0, "HSE06, relaxed": 1.4}, "range_in_decades": 1.4, "H's_rate_over_D's": 2.1}, "400 °C": {"prefactor_THz": 150.0, "log10_of_the_rate_per_second": {"r²SCAN": 4.1, "HSE06": 4.1, "DD-PBE0": 4.1, "HISS": 3.1, "HSE06, relaxed": 4.1}, "range_in_decades": 1.1, "H's_rate_over_D's": 1.8}}}, {"hop": "from H on metal to a hydroxyl", "saddles_on_the_way": 1, "H_moves_Å": [3.44], "film's_change": {"furthest_move": "Zn by 0.72 Å", "move_over_0.5_Å": "1 Zn and 1 O", "bonds_broken": "3 Zn–O", "bonds_made": "1 In–O and 1 Zn–O"}, "saddle": {"its_unstable_mode_moves_most": "H", "hydrogen": [{"nearest_O_Å": 1.472, "its_metals": "Zn at 1.67 Å (3 O), In at 2.13 Å (4 O)", "Bader_charge_e": -0.09}], "atoms_within_3.5_Å_of_the_moving_H_xyz": "H 0.00 0.00 0.00; O -0.13 -0.40 -1.41; Zn 0.38 1.62 0.13; In 0.64 -1.11 1.70; Zn 1.88 -0.70 -1.47; O -1.44 -1.68 1.25; O 1.19 -2.29 0.06; In -0.79 -2.37 -0.89; O 2.09 1.64 -0.89; O -1.42 2.56 0.10; Zn -2.92 -0.41 0.95; Zn -0.30 0.47 -3.15", "imaginary_wavenumber_cm⁻¹": 1250}, "end": {"hydrogen_is": "a hydroxyl", "hydrogen": [{"nearest_O_Å": 0.976, "next_O_Å": 2.25, "between_those_O_Å": 3.14, "nearest_O's_metals": "Zn at 1.99 Å (4 O), In at 2.28 Å (6 O), Zn at 2.31 Å (4 O)", "Bader_charge_e": 0.59}], "trapped_electrons": {"of_the_highest_filled_level": "In with 4 O has 17% (and gains 0.57 e), Zn with 4 O has 15% (and gains 0.35 e)", "closest_of_those_metals": "In–Zn at 2.87 Å, against 3.38 in the perfect film"}}, "end_over_the_start_eV": {"r²SCAN": -0.11, "HSE06": -0.13, "DD-PBE0": -0.11, "HISS": -0.01, "HSE06, relaxed": -0.14}, "barrier_eV": {"r²SCAN": 1.52, "HSE06": 1.6, "DD-PBE0": 1.62, "HISS": 1.84, "HSE06, relaxed": 1.6}, "barrier's_range_across_methods": {"eV": 0.32, "percent_of_their_mean": 20}, "zero-point_change_eV": -0.06, "rates": {"100 °C": {"prefactor_THz": 560.0, "log10_of_the_rate_per_second": {"r²SCAN": -5.7, "HSE06": -6.9, "DD-PBE0": -7.1, "HISS": -10.1, "HSE06, relaxed": -6.8}, "range_in_decades": 4.4, "H's_rate_over_D's": 3.2}, "250 °C": {"prefactor_THz": 230.0, "log10_of_the_rate_per_second": {"r²SCAN": -0.2, "HSE06": -1.1, "DD-PBE0": -1.2, "HISS": -3.4, "HSE06, relaxed": -1.0}, "range_in_decades": 3.1, "H's_rate_over_D's": 2.0}, "400 °C": {"prefactor_THz": 170.0, "log10_of_the_rate_per_second": {"r²SCAN": 2.9, "HSE06": 2.2, "DD-PBE0": 2.1, "HISS": 0.5, "HSE06, relaxed": 2.2}, "range_in_decades": 2.4, "H's_rate_over_D's": 1.7}}, "notes": ["At the end, in r²SCAN, the highest filled level lies over the conduction edge or within 0.3 eV of it, so in a larger cell the band may take its electrons."]}, {"hop": "H moves among the metals", "saddles_on_the_way": 1, "H_moves_Å": [4.68], "film's_change": {"furthest_move": "O by 1.27 Å", "move_over_0.5_Å": "1 O", "bonds_broken": "1 In–O and 2 Zn–O", "bonds_made": "2 In–O"}, "saddle": {"its_unstable_mode_moves_most": "H", "hydrogen": [{"nearest_O_Å": 2.277, "its_metals": "Zn at 1.88 Å (4 O), In at 1.90 Å (4 O)", "Bader_charge_e": -0.42}], "atoms_within_3.5_Å_of_the_moving_H_xyz": "H 0.00 0.00 0.00; Zn 1.37 -1.23 -0.38; In -1.58 -0.55 0.90; O 2.19 0.60 -0.20; Zn -0.48 0.16 -2.22; O -1.37 -1.71 -0.85; O -0.64 0.81 2.29; O 0.98 -1.14 -2.36; In 1.78 1.37 1.69; O -0.31 2.34 -1.65; O -0.98 -2.07 2.24; Zn 2.11 1.82 -1.74; O -2.48 0.55 -2.12; Zn -2.21 2.30 -1.26; Zn -0.57 -3.37 -0.42; O 1.29 -3.19 0.29", "imaginary_wavenumber_cm⁻¹": 223}, "end": {"hydrogen_is": "H on metal", "hydrogen": [{"nearest_O_Å": 2.52, "its_metals": "Zn at 1.61 Å (3 O), Zn at 1.87 Å (4 O)", "Bader_charge_e": -0.4}]}, "end_over_the_start_eV": {"r²SCAN": 1.02, "HSE06": 1.09, "DD-PBE0": 1.09, "HISS": 1.1, "HSE06, relaxed": 1.08}, "barrier_eV": {"r²SCAN": 1.9, "HSE06": 1.93, "DD-PBE0": 1.93, "HISS": 2.08, "HSE06, relaxed": 1.92}, "barrier's_range_across_methods": {"eV": 0.18, "percent_of_their_mean": 9}, "zero-point_change_eV": -0.04, "rates": {"100 °C": {"prefactor_THz": 81.0, "log10_of_the_rate_per_second": {"r²SCAN": -11.8, "HSE06": -12.1, "DD-PBE0": -12.2, "HISS": -14.2, "HSE06, relaxed": -12.0}, "range_in_decades": 2.4, "H's_rate_over_D's": 1.3}, "250 °C": {"prefactor_THz": 74.0, "log10_of_the_rate_per_second": {"r²SCAN": -4.5, "HSE06": -4.7, "DD-PBE0": -4.8, "HISS": -6.2, "HSE06, relaxed": -4.6}, "range_in_decades": 1.7, "H's_rate_over_D's": 1.3}, "400 °C": {"prefactor_THz": 71.0, "log10_of_the_rate_per_second": {"r²SCAN": -0.4, "HSE06": -0.6, "DD-PBE0": -0.6, "HISS": -1.7, "HSE06, relaxed": -0.5}, "range_in_decades": 1.3, "H's_rate_over_D's": 1.2}}}]}], "note_on_the_runs": "A run of rough relaxations has up to four, with the time of all and the steps of the longest.", "run_times": ["rough r²SCAN relaxations of a search, in our DFT code, 9 runs (156 atoms): 179 to 420 s each on 8 vCPUs (AMD EPYC).", "rough r²SCAN bands, with their saddles and descents, in our DFT code, 23 runs (156 atoms): 81 to 1,190 s each on 8 vCPUs (AMD EPYC).", "r²SCAN saddle search and single point, in our DFT code, 4 runs (156 atoms): 148 to 292 s each on 8 vCPUs (AMD EPYC).", "single points in HSE06, DD-PBE0, HISS, with the search for lower states, in our DFT code, 6 runs (156 atoms): 33 to 84 s each on one H200.", "HSE06 saddle search and single point, in our DFT code, 3 runs (156 atoms): 22 to 26 s each on one H200.", "r²SCAN relaxation and single point, in our DFT code, 3 runs (156 atoms): 125 to 164 s each on 8 vCPUs (AMD EPYC).", "HSE06 relaxation and single point, in our DFT code, 3 runs (156 atoms): 18 to 19 s each on one H200.", "the whole cell's rough r²SCAN force constants, by finite differences, in our DFT code, 4 runs (156 atoms): 132 to 204 s each on one H200."]}